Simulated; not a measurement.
{"formula": "Ca3PdZn3", "space_group": "C2/m", "property": "plasma frequency and Fermi velocity", "method": {"name": "r²SCAN", "program": "The DFT code and BoltzTraP2 26.3.1", "known_error": "In our tests on 28 metals, its plasma frequencies missed the measured ones by 13% in the median and were mostly too high, most of all in the magnets Fe and FeSn, at 1.7 and 2.6 times the measured."}, "notes": ["BoltzTraP2 interpolated the bands from 3727 irreducible k-points. The sums over the Fermi surface are at 300 K, without spin–orbit coupling. The plasma frequency is Drude's, unscreened. All electrons are taken to have one mean free path λ, which isn't calculated. Correlations that make electrons heavier are left out."], "values": {"plasma_frequency_eV": 3.6, "rms_fermi_velocity_1e5_m_per_s": 4.66, "resistivity_times_mean_free_path_1e-16_ohm_m2": 19.9, "lowest_plasma_frequency_eV": 2.58, "highest_plasma_frequency_eV": 4.22, "resistivity_times_mean_free_path_along_best_axis_1e-16_ohm_m2": 14.8, "resistivity_times_mean_free_path_along_worst_axis_1e-16_ohm_m2": 34.6}, "structure": {"cell": {"a": 10.682, "b": 4.363, "c": 14.966, "beta": 108.88}, "sites": [["Ca", "4i", 0.0348, 0, 0.3881], ["Ca", "4i", 0.1085, 0, 0.9214], ["Ca", "4i", 0.2558, 0, 0.2392], ["Pd", "4i", 0.2594, 0, 0.6054], ["Zn", "4i", 0.3589, 0, 0.4629], ["Zn", "4i", 0.4038, 0, 0.9219], ["Zn", "4i", 0.446, 0, 0.7648]], "relaxed_in": "r²SCAN", "starting_structure": "a guess, made by putting other elements into a known structure and scaling its cell"}, "ground_state": {"method": "r²SCAN", "program": "dft", "energy_above_hull_meV_per_atom": 23, "magnetic_order": "none"}, "notes_on_the_results": {"notes": ["The plasma frequency is 4.22 eV along b, 3.80 at 3° from the normal to the ab plane and 2.58 at 3° from a, with a root mean square of 3.60. On their own k-mesh, these sums have 0.54 states per eV and atom at the Fermi level.", "The resistivity times λ is 14.8 × 10⁻¹⁶ Ω m² along b, 18.3 at 2° from the normal to the ab plane and 34.6 at 2° from a, with a harmonic mean of 19.9."]}, "run_times": {"this_property": ["r²SCAN single point with band energies, 12 runs (14 atoms, 144 k-points): from 19 s (bands at 82 k-points) to 80 s (bands at 1,242 k-points) on 16 vCPUs, summing to 10 min.", "BoltzTraP2, band interpolation and Boltzmann transport, 4 runs (14 atoms, 10 bands): from 3 s (82 irreducible k-points) to 14 s (1,504 irreducible k-points) on 4 vCPUs (AMD EPYC), summing to 25 s.", "BoltzTraP2, band interpolation and Boltzmann transport (14 atoms, 10 bands, 3,727 irreducible k-points): 35 s on 32 vCPUs (Intel Xeon).", "Together these used 3.1 vCPU-hours."]}}